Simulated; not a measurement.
{"solid": "Pt3O4", "about": "A crystal that was tested as a rival to conductors in their atomic layer deposition. It may be unstable, or no solid at these temperatures. It was relaxed from a database's structure, with no shaking. No other forms were searched, so this needn't be the lowest or the usual one.", "method": "Plane-wave PAW DFT, with no Hubbard U or spin–orbit coupling. rev-vdW-DF2 made the structures, and the other functionals are single points on those. Each energy had a search for lower electronic states, and is extrapolated to no smearing. optB88-vdW is close kin to rev-vdW-DF2, so their agreement shows little, and RPBE has no dispersion, which leaves layered and molecular crystals strained or unbound. Every functional's thermal terms come from rev-vdW-DF2's harmonic phonons (by phonopy), at a fixed volume, with no electronic, magnetic or configurational entropy. Melting, sublimation and other changes of phase are ignored.", "lab_check": "This sort of solid hasn't been checked against measurements here.", "formation_in_eV_an_atom": {"from": "solid Pt and O₂ as an ideal gas at 1 bar", "static_energy": {"rev-vdW-DF2": -0.539, "r²SCAN+rVV10": -0.581, "optB88-vdW": -0.61, "RPBE": -0.293}, "agreement_on_that": "The methods agree on the sign, and range over 0.32 eV an atom, or 63% of their mean.", "enthalpy_at_298_K": {"rev-vdW-DF2": -0.526, "r²SCAN+rVV10": -0.568, "optB88-vdW": -0.597, "RPBE": -0.28}, "free_energy_at_200_°C": {"rev-vdW-DF2": -0.269, "r²SCAN+rVV10": -0.311, "optB88-vdW": -0.34, "RPBE": -0.023}, "free_energy_at_300_°C": {"rev-vdW-DF2": -0.216, "r²SCAN+rVV10": -0.258, "optB88-vdW": -0.286, "RPBE": 0.031}, "free_energy_at_400_°C": {"rev-vdW-DF2": -0.163, "r²SCAN+rVV10": -0.205, "optB88-vdW": -0.234, "RPBE": 0.083}}, "in_rev-vdW-DF2": {"space_group": "Pm-3n (223)", "volume_in_Å³_an_atom": 12.7, "shortest_distances_in_Å": {"O–O": 2.811, "O–Pt": 1.988, "Pt–Pt": 2.811}, "structure": {"cell": {"a_Å": 5.623, "b_Å": 5.623, "c_Å": 5.623, "alpha": 90.0, "beta": 90.0, "gamma": 90.0}, "fractional_positions": "Pt 0.0000 0.7500 0.5000; Pt 0.0000 0.2500 0.5000; Pt 0.5000 0.0000 0.2500; Pt 0.5000 0.0000 0.7500; Pt 0.2500 0.5000 0.0000; Pt 0.7500 0.5000 0.0000; O 0.2500 0.7500 0.7500; O 0.7500 0.7500 0.2500; O 0.7500 0.2500 0.7500; O 0.2500 0.2500 0.2500; O 0.7500 0.2500 0.2500; O 0.2500 0.2500 0.7500; O 0.7500 0.7500 0.7500; O 0.2500 0.7500 0.2500"}, "phonons": {"atoms_in_the_supercell": 56, "highest_in_cm⁻¹_with_no_LO–TO_splitting": 656, "zero_point_energy_in_eV_an_atom": 0.063, "entropy_at_298_K_in_J/K_a_mole_of_formula_units": 168.3}}, "moments_in_μB": {"r²SCAN+rVV10": {"largest_on_an_atom": 0.06, "net_a_formula_unit": 0.26}}, "doubts": ["Only collinear magnetic orders that fit this cell were searched. Without a U these functionals describe such a salt's open d shells poorly."], "run_times": ["rev-vdW-DF2 relaxation of a crystal (14 atoms): 5 s on 16 vCPUs (AMD EPYC).", "rev-vdW-DF2 single point, with a search for lower electronic states (14 atoms): 11 s on 16 vCPUs (AMD EPYC).", "r²SCAN+rVV10 single point, with a search for lower electronic states (14 atoms): 38 s on 16 vCPUs (AMD EPYC).", "optB88-vdW single point, with a search for lower electronic states (14 atoms): 11 s on 16 vCPUs (AMD EPYC).", "RPBE single point, with a search for lower electronic states (14 atoms): 8 s on 16 vCPUs (AMD EPYC).", "rev-vdW-DF2 forces for phonopy's finite displacements, in the DFT code (56 atoms): 21 s on 16 vCPUs (AMD EPYC)."]}